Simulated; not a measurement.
{"formula": "Fr3TcO4", "space_group": "Pmn2_1", "property": "magnetic ground state among collinear orders", "method": {"name": "r²SCAN+rVV10", "program": "dft", "known_error": "On insulators without a U in our tests, it told rightly whether a magnet has a net moment or is an antiferromagnet in 124 of 135, missed measured ordered moments by 0.4 μB on average, and gave an order to 9 of 22 that really have none."}, "notes": ["The moments are spins alone, and a site's is that within a sphere whose radius is about 0.4 of its atom's shortest bond. That holds only a third to three quarters of a 4d or 5d ion's spin.", "A label such as O1 counts that element's sites, in the structure's order.", "The values with spin–orbit coupling rest on a further run, with no atom moved and the spins started along c. All the others leave it out.", "Nearly all the compounds of Fr from which the hull is built are copies of like elements' compounds, so a missing competing phase is likelier than usual.", "Without a U, the gap in r²SCAN+rVV10 of a compound with moments on an open d shell can be several times too narrow."], "caution": "Some of these results are doubtful; see the notes after them.", "values": {"magnetic_order": "antiferromagnetic", "kind_of_order_is_decided_in_this_method": true, "net_moment_μB_per_formula_unit": 0.0, "site_moments_μB": {"Tc": [0.89, -0.89], "O1": [0.11, -0.11], "O2": [0.12, -0.12], "O3": [0.1, -0.1]}, "with_spin_orbit": {"sizes_of_spin_moments_μB": {"Tc": 0.89}}, "without_it_on_the_same_k_points": {"sizes_of_spin_moments_μB": {"Tc": 0.89}}, "list_of_orders": [{"order": "the ground state's order (spins opposed in all of the Tc–Tc pairs at 6.04 Å, none at 6.85 Å, all at 7.38 Å and none at 7.42 Å)", "energy_meV_per_magnetic_atom": -1.2}, {"order": "spins opposed in half of the Tc–Tc pairs at 6.04 Å, none at 6.85 Å, all at 7.38 Å and half at 7.42 Å", "energy_meV_per_magnetic_atom": -1.1}, {"order": "spins opposed in none of the Tc–Tc pairs at 6.04 Å, none at 6.85 Å, all at 7.38 Å and all at 7.42 Å", "energy_meV_per_magnetic_atom": -0.8}, {"order": "spins opposed in half of the Tc–Tc pairs at 6.04 Å, all at 6.85 Å, all at 7.38 Å and half at 7.42 Å", "energy_meV_per_magnetic_atom": -0.8}, {"order": "parallel spins", "energy_meV_per_magnetic_atom": 0}]}, "structure": {"cell": {"a": 8.681, "b": 7.384, "c": 6.851}, "sites": [["Fr", "2a", 0, 0.0938, 0], ["Fr", "4b", 0.2348, 0.3603, 0.4924], ["Tc", "2a", 0, 0.8351, 0.481], ["O", "2a", 0, 0.0816, 0.455], ["O", "2a", 0, 0.735, 0.2347], ["O", "4b", 0.174, 0.7606, 0.6071]], "relaxed_in": "r²SCAN+rVV10", "starting_structure": "a guess, made by putting other elements into another crystal's structure, with its cell estimated from like compounds, by learned potentials and a fit to DFT's volumes"}, "ground_state": {"method": "r²SCAN+rVV10", "program": "dft", "energy_above_hull_meV_per_atom": 0}, "notes_on_the_results": {"notes": ["By their coarse meshes of k-points, the list's energies can be several meV off.", "The crystal's relaxation moved far from the starting structure.", "Started from a learned potential's guess instead, DFT relaxes the crystal into another form, with space group Imm2 and 25.71 Å³ per atom, which is 31 meV per atom lower, and which the energy above the hull doesn't count. That form is antiferromagnetic, with moments of up to 0.89 μB within atomic spheres.", "Spins are opposed in all of the Tc–Tc pairs at 6.04 Å and in none at 6.85 Å. The spins form (010) layers 2.4 to 4.9 Å apart, two up and two down. With its spins parallel, the net moment is 2.00 μB per formula unit, which counts the spin outside the spheres too.", "This is the lowest state found from nine collinear starts. The list's distances and energies, per Tc, are from rougher runs with fewer k-points, on the structure relaxed from parallel spins. With the full k-points, and relaxed only where that promised a gain, this state lies 1.1 meV per Tc below parallel spins. Relaxing this order promised next to no gain, so its structure is the one to which the parallel start relaxed. The list leaves out further states, from −0.5 up.", "The ground state's band edges weren't searched for again with spin–orbit coupling, so its gap with that may be too wide."]}}